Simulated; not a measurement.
{"film": "amorphous In–Ga oxide (In:Ga = 2:1)", "defect": "an added N₂ molecule", "series": "N₂ molecules in amorphous In–Ga oxide (In:Ga = 2:1), from site to site", "method": "Plane-wave PAW DFT in our DFT code, at the one k-point (¼, ¼, ¼) and at the film's own fixed lattice. r²SCAN found the structures, with the middle of a smooth cutoff at 330 eV in the searches and then at 540 eV. HSE06, DD-PBE0 and HISS are single points at those structures, at 510 eV. DD-PBE0 has 1/ε∞ = 0.259 of exact exchange, by the film's calculated ε∞, and HISS is a double range-separated hybrid. An even number of electrons was relaxed without spin, and then tested for a lower magnetic state in r²SCAN, but not in the hybrids. \"HSE06, relaxed\" is no single point, but has each structure converged again in HSE06. At each charge DFT relaxed starting structures about the site. Where a first round of those gave a form of the wanted sort, with an even number of electrons, a learned potential proposed more. The lowest form of that sort was taken, which needn't be the lowest in the cell. Where hops were searched, it then settled, step by step, into any lower minimum that it reaches with its charge kept, either over less than 0.2 eV or, if that minimum is no hop away, by a way no higher than its lowest hop. The film wasn't annealed about it. Only whole, neutral N₂ was searched. The first starts lay within about 3.5 Å of the chosen O, and were followed wherever they relaxed to. No dispersion correction was added, which would lower a molecule's energy in the film. Its turning and rattling are treated as harmonic vibrations, which is crude in a wide void. A hop moves the defect by over 1.5 Å, or changes which anions are bonded to each other. It keeps its charge all the way, and in r²SCAN has a barrier back of at least 0.15 eV. Ways on which the charge leaves for a band weren't aimed at, and don't count. A hop may only cross the void that it's in, and leaving that can take several times as much, so the lowest doesn't show how mobile it is. It starts beside its cell's widest void, so the barriers to leaving that are probably higher than those between narrower places. A hop's barrier is r²SCAN's highest saddle over the start, with no zero-point energy or correction for images. Where it has several, those within 0.1 eV of that one were tested too, and some lower ones, as where its prefactor is large. Its rate adds the waiting time over any of them that lengthens the wait by a quarter or more in some method. An untested one may still be the slowest. A rate is along that one way, and counts no time in any minimum but the start. A hop's end may fall further. A single hop may be undone, so these aren't the activation energies of diffusion. Climbing-image nudged elastic bands (NEBs) ran towards the likeliest neighbouring minima. A saddle was sought at each hump, and any that converged was relaxed down both sides, until saddles, or NEBs with no hump, joined the two ends, or a few rounds had run. The lowest hops found are given, with each sort of end in turn. Rates are from harmonic transition-state theory with quantum modes and no thermal expansion, times Skodje and Truhlar's tunnelling factor for a parabolic barrier. A prefactor is one saddle's rate divided by exp(−barrier/kT), so it includes the zero-point energy, which the barrier leaves out. Every method's rate has r²SCAN's prefactor, in which any other mode within 15 cm⁻¹ of zero counts as 15. The modes are the whole cell's, at the lower cutoff. Structures and charges are r²SCAN's. A way that was still unjoined after a few rounds of NEBs was dropped, unless those put it under every joined hop, in which case more were run. In, Ga and Zn count as bonded to O, F or N within 2.65, 2.35 and 2.5 Å, and to Cl within 0.35 more. Two anions are bonded within 2.1 Å, or 2.3 with Cl. A metal's count of O leaves out an added O₂. Its bond to O is broken or made if it passes that length by 0.15 Å on both sides.", "film's_making": "The film is modelled by 8 cubic, periodic and stoichiometric cells of 180 atoms, with no surface and no hydrogen of their own. A learned potential cooled each from a melt, at 10 K/ps from 1,900 to 700 K, at no pressure. r²SCAN relaxed the cells to zero pressure, though a cube keeps a shear stress of about 1 GPa, and aged them: it put a vacancy (neutral, and +2) or a proton at each O, or a hydride beside each metal atom, relaxed, undid that and relaxed again, and kept any form that was over 0.04 eV lower with no O–O or metal–metal bond. A wider search can still find lower ones. A sputtered or ALD film isn't made so, and its structure may differ.", "known_errors": "At 14 sites of seven such defects in two compositions, r²SCAN's search was repeated with about twice the starts and paths. Two, of F and Cl in an O's place, found lower starts and hadn't ended. Of the others' 14 lowest barriers, eight stayed within 0.05 eV, and six fell, by 3 to 23%, so a lower hop is often missed. Converged again in cells four times as large, in r²SCAN at the lower cutoff, 13 barriers moved by 0.06 eV (root mean square; 4% of their mean), and one of them by about 20%. Another, which moves 26 atoms, didn't converge there. At the same structures, 94 r²SCAN barriers, none of them O₂'s, differed in VASP by 0.05 eV (root mean square; 4% of their mean), and the oxide ion's by 9%. Against the RPA at the same structures, 131 barriers of F, Cl, N₂ and the oxide ion differed by 8% in r²SCAN, 4% in HSE06, 5% in DD-PBE0 and 14% in HISS (root mean squares, over their mean of 1.3 eV). These defects' prefactors weren't tested, and nor was the harmonic approximation.", "lab_check": "We know of no measured barrier or rate that is surely this defect's, so these values are unchecked.", "cell": {"atoms": "In48 Ga24 O108", "side_Å": 13.11, "film's_density_g/cm³": 6.44}, "site": "cell 8, site 120, an O that was chosen beside its cell's widest void", "charges": [{"charge": "0", "start": {"it_is": "an N₂ molecule", "bonds": ["N–N at 1.103 Å"], "its_anions": [{"atom": "N", "its_metals_(and_how_many_O_each_has)": "none", "Bader_charge_e": -0.06}, {"atom": "N", "its_metals_(and_how_many_O_each_has)": "In at 2.48 Å (5 O)", "Bader_charge_e": -0.1}]}, "search": "12 relaxations at neighbouring places, 15 NEBs and 5 saddles, some of which may be the same", "hops": [{"hop": "N₂ moves to another place", "its_move_Å": 6.23, "saddles_on_the_way": 1, "film's_change": {"furthest_move": "N by 6.84 Å", "move_over_0.5_Å": "2 N and 2 O", "bonds_broken": "1 Ga–O", "bonds_made": "1 In–O"}, "saddle": {"its_unstable_mode_moves_most": "N", "bonds": ["N–N at 1.108 Å"], "its_anions": [{"atom": "N", "its_metals_(and_how_many_O_each_has)": "In at 2.47 Å (5 O)", "Bader_charge_e": -0.15}, {"atom": "N", "its_metals_(and_how_many_O_each_has)": "In at 2.59 Å (5 O)", "Bader_charge_e": -0.04}], "atoms_within_3.5_Å_of_the_moving_N_xyz": "N 0.00 0.00 0.00; N -0.39 -1.00 -0.28; O -1.11 1.10 -1.72; O 2.15 -0.19 0.96; O -1.26 -0.67 2.08; In -2.37 0.56 0.89; In 0.95 1.22 -2.26; In 1.87 -1.99 -0.25; Ga -1.73 -0.54 -2.29; O 2.30 -0.51 -1.86; O 1.86 2.39 -0.62; O -3.12 -0.63 -0.74; Ga 3.01 1.34 0.36; O 0.65 -3.07 1.08; O 0.80 -2.55 -1.98; Ga -0.73 -2.47 2.13", "imaginary_wavenumber_cm⁻¹": 52}, "end": {"it_is": "an N₂ molecule", "bonds": ["N–N at 1.097 Å"], "its_anions": [{"atom": "N", "its_metals_(and_how_many_O_each_has)": "none", "Bader_charge_e": -0.05}, {"atom": "N", "its_metals_(and_how_many_O_each_has)": "In at 2.65 Å (6 O)", "Bader_charge_e": -0.11}]}, "end_over_the_start_eV": {"r²SCAN": 0.1, "HSE06": 0.06, "DD-PBE0": 0.06, "HISS": 0.02, "HSE06, relaxed": 0.06}, "barrier_eV": {"r²SCAN": 1.77, "HSE06": 1.72, "DD-PBE0": 1.71, "HISS": 1.64, "HSE06, relaxed": 1.7}, "barrier's_range_across_methods": {"eV": 0.13, "percent_of_their_mean": 7}, "repeats": [{"method": "r²SCAN in VASP 6.6.1, with its usual PAW potentials (In_d, Ga_d, Zn, O and N), at 600 eV and at the same k-point and structures. Where a filled level lies within 0.5 eV of the conduction edge, the lower of a singlet and a triplet is taken. A charged cell's PBEsol start warns of BRMIX, as it begins from neutral atoms.", "barrier_eV": 1.86}], "zero-point_change_eV": 0.03, "rates": {"100 °C": {"prefactor_THz": 4.6, "log10_of_the_rate_per_second": {"r²SCAN": -11.2, "HSE06": -10.5, "DD-PBE0": -10.5, "HISS": -9.5, "HSE06, relaxed": -10.3}, "range_in_decades": 1.7}, "250 °C": {"prefactor_THz": 5.6, "log10_of_the_rate_per_second": {"r²SCAN": -4.3, "HSE06": -3.8, "DD-PBE0": -3.8, "HISS": -3.1, "HSE06, relaxed": -3.6}, "range_in_decades": 1.2}, "400 °C": {"prefactor_THz": 6.1, "log10_of_the_rate_per_second": {"r²SCAN": -0.5, "HSE06": -0.1, "DD-PBE0": 0.0, "HISS": 0.5, "HSE06, relaxed": 0.0}, "range_in_decades": 1.0}}}], "barriers_of_the_other_hops_that_were_found,_in_r²SCAN_at_the_lower_cutoff_eV": [2.27, 2.85, 3.66]}], "note_on_the_runs": "A run of rough relaxations has up to four, with the time of all and the steps of the longest.", "run_times": ["rough r²SCAN relaxations of a search, in our DFT code, 3 runs (182 atoms): 778 to 992 s each on 4 vCPUs (AMD EPYC).", "rough r²SCAN bands, with their saddles and descents, in our DFT code, 15 runs (182 atoms): 553 to 7,021 s each on 4 vCPUs (AMD EPYC, AMD EPYC 9755, Intel Xeon).", "r²SCAN saddle search and single point, in our DFT code (182 atoms): 436 s on 8 vCPUs (AMD EPYC).", "single points in HSE06, DD-PBE0, HISS, with the search for lower states, in our DFT code, 2 runs (182 atoms): 40 to 41 s each on one H100.", "HSE06 saddle search and single point, in our DFT code (182 atoms): 55 s on one H100.", "r²SCAN relaxation and single point, in our DFT code (182 atoms): 415 s on 8 vCPUs (Intel Xeon).", "HSE06 relaxation and single point, in our DFT code (182 atoms): 23 s on one H100.", "the whole cell's rough r²SCAN force constants, by finite differences, in our DFT code, 2 runs (182 atoms): 227 to 236 s each on one H100."]}